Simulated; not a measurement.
{"formula": "FrK2Cu3As2", "space_group": "R-3m", "property": "Bader charges", "method": {"name": "r²SCAN+rVV10, with Bader's analysis of the density", "program": "our DFT code", "known_error": "In our tests on over 100 crystals, our DFT code's and VASP's mean charges of an element differed by 0.01 e in the median, and by about 0.3 e at most, in perchlorates, where our DFT code's match a calculation with all the electrons."}, "notes": ["A Bader charge is not an oxidation state: in a salt it's usually smaller, and in an alloy it also counts how the atoms share the space.", "Our own script averages the atoms' charges, and gives any maximum of the density on a bond between two like atoms of a non-metal or metalloid to those atoms.", "The values leave out spin–orbit coupling.", "The remaining notes are on the crystal's structure and ground state.", "Nearly all the compounds of Fr from which the hull is built are copies of like elements' compounds, so a missing competing phase is likelier than usual.", "The gap in r²SCAN+rVV10 is typically 20 to 30% too narrow, by our tests."], "values": {"mean_charges_e": {"Fr": 0.7, "K": 0.76, "Cu": -0.04, "As": -1.04}, "mean_basin_volumes_Å3": {"Fr": 39.4, "K": 20.6, "Cu": 20.0, "As": 32.8}}, "structure": {"cell": {"a": 5.839, "c": 20.944}, "sites": [["Fr", "3a", 0, 0, 0], ["K", "6c", 0, 0, 0.4122], ["Cu", "9d", 0.5, 0, 0.5], ["As", "6c", 0, 0, 0.2435]], "relaxed_in": "r²SCAN+rVV10", "starting_structure": "a guess, made by putting other elements into another crystal's structure, with its cell estimated from like compounds, by learned potentials and a fit to DFT's volumes"}, "ground_state": {"method": "r²SCAN+rVV10", "program": "our DFT code", "energy_above_hull_meV_per_atom": 0, "magnetic_order": "none"}, "run_times": {"this_property": ["Our DFT code, r²SCAN+rVV10 single point with Bader charges (8 atoms, 196 k-points): 62 s on 4 vCPUs (Intel Xeon)."]}}